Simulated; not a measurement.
{"material": "Pnnm CuSe₂(010) on C2/m HgCdO₂(010)", "family": "metals on semiconductors and insulators", "design": {"substrate": "HgCdO2", "film": "CuSe2", "fit": 1}, "method": "One abrupt interface between two stoichiometric slabs in vacuum, at 0 K, with the film strained to the substrate. Each crystal was relaxed beforehand in r²SCAN+rVV10 in VASP. The learned potential PET-MAD ranked its faces and endings, and with D3 chose the arrangement, and but for a ferromagnet set the film's thinning and inner displacements and each slab's far face, which DFT holds as they are. r²SCAN+rVV10 in our DFT code (PAW, 480 eV, dipole correction) relaxed up to 6 Å on each side of the interface, and the same atoms of each slab alone, for up to three pairs of endings. The values are those of the pair with the highest work of separation less what its two cuts cost in the potential. Band edges are those of the unstrained bulk crystals in HSE06, plus any spin–orbit shift from r²SCAN in VASP, lined up by the atoms' potentials in each slab's middle, and followed to the interface along any field there.", "check_against_measurements": {"summary": "The barriers were compared with published measurements on 249 pairs, whatever face was measured and with a pair's two barriers related by its measured gap, and were 0.45 eV off for electrons and 0.53 for holes (root mean square), with the largest misses on wide gaps. Their differences between two substrates under one metal beat predicting none, though for electrons only narrowly without the gaps of over 5 eV, but those between two metals on one substrate didn't: they were 0.44 eV off against 0.38, though 70% of those measured at 0.2 eV or more had the right sign. The works were compared with those of 62 pairs, mostly from liquid drops on ceramics or glass and then raised by 28% (the median by which the solid metals' calculated surface energies exceed their liquids' measured surface tensions), and were 0.76 J/m² too high on average, most of all on nitrides, SiC and diamond, and their differences were worse than predicting none (1.04 against 0.54 J/m²). The dipole is unchecked. Where two metals' barriers were calculated to differ by 0.65 eV or more, the measured difference was typically a third of that, so a ranking of metals is the calculation's, and may not hold in real contacts. The 25 electron barriers that were calculated at 0.6 eV or less, with 1.5 eV or more for holes, were 0.5 eV too low on average. About a fifth of the library was added after this comparison: most of its magnets, ordered alloys and semimetals, every crystal of over 24 atoms, and those with Pr, Nd or a noble gas. Eleven electron barriers with those metals, seven of them Cr's, were then 0.77 eV off, or 0.43 without Cr on BN, which was 2.2 eV too low. Three more were stopped unfinished.", "properties": {"electron barrier": {"bar": "missed, with an error in a change of substrate of 0.63 eV, against a bar of 0.40 and 1.31 for predicting no change", "least_change_taken_as_resolved": "0.65 eV"}, "hole barrier": {"bar": "missed, with an error in a change of substrate of 0.80 eV, against a bar of 0.40 and 1.71 for predicting no change", "least_change_taken_as_resolved": "0.8 eV"}}, "failed": {"a barrier's change between two metals on one substrate": "an error of 0.44 eV, against a bar of 0.40 and 0.38 for predicting no change", "work of separation": "an error in a change of 1.04 J/m², against a bar of 0.45 and 0.54 for predicting no change"}}, "known_limit": "Against measurements of liquid metals on crystals with a gap, this method's works of separation did worse than predicting no change. They are those of ideal, clean faces, and can be many times the measured ones, above all on diamond, SiC and nitrides. Our DFT code often warns that a k-mesh, which is shifted off Γ, lacks the crystal's symmetry. For 107 bulk crystals with that warning, the HSE06 gaps were within 0.1 eV of VASP's. Its effect on the slabs is untested.", "warnings": ["Nothing tests whether the two crystals would react, or whether this interface could be grown. Other faces, endings or oxygen contents can give very different values."], "substrate": {"formula": "HgCdO2", "space_group": "C2/m", "lattice_lengths_A": [6.019, 3.463, 6.466], "face": "(010)", "cells_in_the_ending": 1, "outer_planes_before_relaxing": "HgCdO₂, HgCdO₂ at 1.7 Å", "hse06_gap_eV": 1.85, "spin_orbit_coupling_included": true, "bare_ionisation_energy_eV": 6.02, "bare_electron_affinity_eV": 4.17}, "film": {"formula": "CuSe2", "space_group": "Pnnm", "lattice_lengths_A": [5.006, 6.195, 3.737], "face": "(010)", "cells_in_the_ending": 1, "outer_planes_before_relaxing": "Se, Cu at 0.7 Å, Se at 1.4 Å", "bare_work_function_eV": 5.18}, "fit": "2 cells of CuSe₂(010) on 1 of HgCdO₂(010), with [10-1] along [100], in 37.7 Å² and 76 atoms; the film is strained by +4.6% and −3.7% in the plane and −0.1% along its normal", "values": {"electron_barrier_eV": 0.64, "hole_barrier_eV": 1.21, "work_of_separation_J_per_m2": 0.65, "shortest_distance_across_A": 2.1, "interface_dipole_eV": 0.38}, "standard_errors": {}, "definitions": {"electron_barrier_eV": "The substrate's conduction edge less the Fermi level.", "hole_barrier_eV": "The Fermi level less the substrate's valence edge.", "work_of_separation_J_per_m2": "The energy to part the interface into two relaxed slabs, with the film still strained.", "shortest_distance_across_A": "The shortest distance between an atom of the substrate and one of the film.", "interface_dipole_eV": "How far joining raises the film's levels against the substrate's, from where a common vacuum level puts them."}, "search": ["the learned potential PET-MAD, with D3's dispersion, relaxed 32 placings, and has a work of separation of 0.67 J/m² for this one", "HgCdO₂ ends, before relaxing and in one cell of its face, in HgCdO₂, HgCdO₂ at 1.7 Å", "CuSe₂ ends, before relaxing and in one cell of its face, in Se, Cu at 0.7 Å, Se at 1.4 Å"], "other_endings": [], "bonding": "shortest distance across 2.10 Å (Cu–O, the film's atom first); contacts within 1.17 times their covalent radii and 0.7 Å of both atoms' shortest: Cu–O 2.7 per nm² at 2.10 Å, Se–Cd 2.7 per nm² at 2.87 Å", "structure": {"cell_A": [[6.019, 0.0, 0.0], [1.615, 6.261, 0.0], [0.0, 0.0, 48.0]], "symbols": "Hg Cd O O Hg Cd O O Hg Cd O O Hg Cd O O Hg Cd O O Hg Cd O O Hg Cd O O Hg Cd O O Hg Cd O O Hg Cd O O Hg Cd O O Hg Cd O O Hg Cd O O Se Cu Se Se Cu Se Se Cu Se Se Cu Se Se Cu Se Se Cu Se Se Cu Se Se Cu Se", "substrate_atoms": 52, "positions_from_the_learned_potential_A": [[1.62, 6.23, 7.35], [3.82, 3.11, 7.54], [2.03, 4.29, 7.36], [5.61, 1.91, 7.39], [4.63, 6.25, 9.09], [0.81, 3.11, 8.95], [4.9, 4.3, 9.1], [2.74, 1.93, 9.11], [1.62, 6.26, 10.78], [3.82, 3.13, 10.8], [1.82, 4.29, 10.76], [5.82, 1.96, 10.77], [3.01, 0.0, 12.49], [0.81, 3.13, 12.49], [4.82, 4.28, 12.49], [2.81, 1.98, 12.49], [0.0, 0.0, 14.22], [3.82, 3.13, 14.22], [1.81, 4.28, 14.22], [5.82, 1.98, 14.22], [3.01, 0.0, 15.95], [0.81, 3.13, 15.95], [4.82, 4.28, 15.95], [2.81, 1.98, 15.95], [0.0, 0.0, 17.69], [3.82, 3.13, 17.69], [1.81, 4.28, 17.69], [5.82, 1.98, 17.69], [3.01, 0.0, 19.42], [0.81, 3.13, 19.42], [4.82, 4.28, 19.42], [2.81, 1.98, 19.42], [0.0, 0.0, 21.15], [3.82, 3.13, 21.15], [1.81, 4.28, 21.15], [5.82, 1.98, 21.15], [3.01, 0.0, 22.88], [0.81, 3.13, 22.88], [4.82, 4.28, 22.88], [2.81, 1.98, 22.88], [0.02, 0.07, 24.6], [3.81, 3.18, 24.58], [1.83, 4.37, 24.51], [5.82, 2.04, 24.71], [3.0, 0.11, 26.31], [6.85, 3.34, 26.35], [4.9, 4.41, 26.25], [2.74, 2.07, 26.32], [6.07, 0.37, 27.92], [3.76, 3.33, 27.87], [2.12, 4.72, 27.61], [5.66, 2.3, 28.36], [5.16, 1.88, 40.65], [3.02, 2.61, 39.74], [2.85, 0.01, 39.36], [3.72, 3.22, 37.46], [3.81, 5.74, 36.82], [2.27, 1.99, 36.09], [5.3, 2.02, 34.38], [2.98, 2.62, 33.71], [2.89, 0.09, 33.1], [3.74, 3.15, 31.27], [3.78, 5.75, 30.85], [2.29, 1.9, 29.93], [2.96, 5.01, 40.65], [6.84, 5.74, 39.74], [6.67, 3.14, 39.36], [5.92, 0.09, 37.46], [6.01, 2.6, 36.82], [6.09, 5.12, 36.09], [3.05, 5.11, 34.44], [6.81, 5.71, 33.69], [6.72, 3.19, 32.95], [5.85, 0.04, 31.27], [6.03, 2.64, 30.39], [5.92, 5.11, 29.94]], "relaxed_positions_A": [[1.62, 6.23, 7.35], [3.82, 3.11, 7.54], [2.03, 4.29, 7.36], [5.61, 1.91, 7.39], [4.63, 6.25, 9.09], [0.81, 3.11, 8.95], [4.9, 4.3, 9.1], [2.74, 1.93, 9.11], [1.62, 6.26, 10.78], [3.82, 3.13, 10.8], [1.82, 4.29, 10.76], [5.82, 1.96, 10.77], [3.01, 0.0, 12.49], [0.81, 3.13, 12.49], [4.82, 4.28, 12.49], [2.81, 1.98, 12.49], [0.0, 0.0, 14.22], [3.82, 3.13, 14.22], [1.81, 4.28, 14.22], [5.82, 1.98, 14.22], [3.01, 0.0, 15.95], [0.81, 3.13, 15.95], [4.82, 4.28, 15.95], [2.81, 1.98, 15.95], [0.0, 0.0, 17.69], [3.82, 3.13, 17.69], [1.81, 4.28, 17.69], [5.82, 1.98, 17.69], [3.01, 0.0, 19.42], [0.81, 3.13, 19.42], [4.82, 4.28, 19.42], [2.81, 1.98, 19.42], [0.0, 0.0, 21.15], [3.82, 3.13, 21.15], [1.81, 4.28, 21.15], [5.82, 1.98, 21.15], [3.01, 0.0, 22.88], [0.81, 3.13, 22.88], [4.82, 4.28, 22.88], [2.81, 1.98, 22.88], [0.02, 0.06, 24.6], [3.81, 3.18, 24.58], [1.83, 4.35, 24.49], [5.83, 2.03, 24.71], [2.99, 0.09, 26.32], [6.86, 3.34, 26.36], [4.9, 4.4, 26.25], [2.74, 2.06, 26.32], [6.07, 0.38, 27.91], [3.76, 3.33, 27.88], [2.16, 4.76, 27.53], [5.67, 2.32, 28.35], [5.15, 1.9, 40.66], [3.02, 2.63, 39.75], [2.85, 0.03, 39.37], [3.72, 3.24, 37.47], [3.8, 5.76, 36.83], [2.27, 2.01, 36.1], [5.3, 2.03, 34.37], [2.98, 2.64, 33.72], [2.89, 0.09, 33.1], [3.74, 3.18, 31.27], [3.79, 5.73, 30.86], [2.29, 1.93, 29.92], [2.95, 5.03, 40.66], [6.83, 5.76, 39.75], [6.66, 3.16, 39.37], [5.92, 0.11, 37.47], [6.0, 2.62, 36.83], [6.09, 5.14, 36.1], [3.04, 5.12, 34.44], [6.81, 5.73, 33.7], [6.72, 3.2, 32.93], [5.86, 0.07, 31.24], [6.02, 2.63, 30.4], [5.92, 5.12, 29.93]], "largest_force_eV_per_A": 0.056}, "run_times": ["structure search with the learned potential PET-MAD and D3 (76 atoms): 153 s on 16 vCPUs (AMD EPYC).", "r²SCAN+rVV10 potentials and edges of a bulk crystal in our DFT code (4 atoms): 4 s on 16 vCPUs (AMD EPYC).", "HSE06 band edges of a bulk crystal in our DFT code (4 atoms): 6 s on 16 vCPUs (AMD EPYC).", "r²SCAN+rVV10 relaxation of a slab in our DFT code, 3 runs (24 to 76 atoms): 34 to 209 s each on 16 vCPUs (AMD EPYC, Intel Xeon).", "r²SCAN+rVV10 single point of a slab in our DFT code, 3 runs (24 to 76 atoms): 27 to 260 s each on 16 vCPUs (AMD EPYC)."]}